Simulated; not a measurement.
{"material": "C2/m Sr₂Ru₃O₁₀(10-1) on P4/nmm Bi₂OS₂(001)", "family": "metals on semiconductors and insulators", "design": {"substrate": "Bi2OS2", "film": "Sr2Ru3O10", "fit": 1}, "method": "One abrupt interface between two stoichiometric slabs in vacuum, at 0 K, with the film strained to the substrate. Indices are on the axes of each space group's standard setting. Each crystal was relaxed beforehand in r²SCAN+rVV10 in VASP. The learned potential PET-MAD ranked its faces and endings, and with D3 chose the arrangement, and but for magnetic metals and some other magnets set the film's thinning and inner displacements and each slab's far face, which DFT holds as they are. r²SCAN+rVV10 in our DFT code (PAW, 480 eV, dipole correction) relaxed up to 6 Å on each side of the interface, and the same atoms of each slab alone, for up to three pairs of endings. The values are those of the pair with the highest work of separation less the cost of its two cuts, which is the potential's less what the bare slabs gain in DFT. Band edges are those of the unstrained bulk crystals in HSE06, plus any spin–orbit shift, lined up by the atoms' potentials in each slab's middle, and followed to the interface along any field there. The spin–orbit shifts of Bi₂OS₂ are HSE06's own, on that build. They're how far the whole zone's edges move, against the mean potential, when the coupling is turned on.", "check_against_measurements": {"summary": "The barriers were compared with published measurements on 249 pairs, whatever face was measured and with a pair's two barriers related by its measured gap, and were 0.45 eV off for electrons and 0.53 for holes (root mean square), with the largest misses on wide gaps. Their differences between two substrates under one metal beat predicting none, though for electrons only narrowly without the gaps of over 5 eV, but those between two metals on one substrate didn't: they were 0.44 eV off against 0.38, though 70% of those measured at 0.2 eV or more had the right sign. The works were compared with those of 62 pairs, mostly from liquid drops on ceramics or glass and then raised by 28% (the median by which the solid metals' calculated surface energies exceed their liquids' measured surface tensions), and were 0.76 J/m² too high on average, most of all on nitrides, SiC and diamond, and their differences were worse than predicting none (1.04 against 0.54 J/m²). The dipole is unchecked. Where two metals' barriers were calculated to differ by 0.65 eV or more, the measured difference was typically a third of that, so a ranking of metals is the calculation's, and may not hold in real contacts. The 25 electron barriers that were calculated at 0.6 eV or less, with 1.5 eV or more for holes, were 0.5 eV too low on average. About a fifth of the library was added after this comparison: most of its magnets, ordered alloys and semimetals, every crystal of over 24 atoms, and those with Pr, Nd or a noble gas. Eleven electron barriers with those metals, seven of them Cr's, were then 0.77 eV off, or 0.43 without Cr on BN, which was 2.2 eV too low. Three more were stopped unfinished.", "properties": {"electron barrier": {"bar": "missed, with an error in a change of substrate of 0.63 eV, against a bar of 0.40 and 1.31 for predicting no change", "least_change_taken_as_resolved": "0.65 eV"}, "hole barrier": {"bar": "missed, with an error in a change of substrate of 0.80 eV, against a bar of 0.40 and 1.71 for predicting no change", "least_change_taken_as_resolved": "0.8 eV"}}, "failed": {"a barrier's change between two metals on one substrate": "an error of 0.44 eV, against a bar of 0.40 and 0.38 for predicting no change", "work of separation": "an error in a change of 1.04 J/m², against a bar of 0.45 and 0.54 for predicting no change"}}, "known_limit": "Against measurements of liquid metals on crystals with a gap, this method's works of separation did worse than predicting no change. They are those of ideal, clean faces, and can be many times the measured ones, above all on diamond, SiC and nitrides.", "warnings": ["Nothing tests how far the two crystals would react in time, or whether this interface could be grown. Other faces, endings or oxygen contents can give very different values."], "caution": "Some of these results are doubtful; see the notes after them.", "substrate": {"formula": "Bi2OS2", "space_group": "P4/nmm", "lattice_lengths_A": [3.951, 3.951, 13.92], "face": "(001)", "cells_in_the_ending": 1, "outer_planes_before_relaxing": "S, Bi at 0.4 Å, S at 2.9 Å", "on_the_relaxed_bare_face": "each element's outermost atom lies at a depth of 0.0 Å for S, 0.3 Å for Bi and 5.4 Å for O", "hse06_gap_eV": 0.66, "r2scan_rvv10_gap_without_spin_orbit_coupling_eV": 1.16, "spin_orbit_coupling_included": true, "bare_ionisation_energy_eV": 5.43, "bare_electron_affinity_eV": 4.77}, "film": {"formula": "Sr2Ru3O10", "space_group": "C2/m", "lattice_lengths_A": [11.014, 5.528, 6.541], "face": "(10-1)", "cells_in_the_ending": 1, "outer_planes_before_relaxing": "O₂, O₃ at 0.7 Å, Sr₂Ru₃ at 1.3 Å, O₃ at 1.8 Å", "on_the_relaxed_bare_face": "each element's outermost atom lies at a depth of 0.0 Å for O, 1.0 Å for Ru and 1.4 Å for Sr", "note": "The lattice lengths are the unstrained crystal's, and the bare levels the strained film's.", "bare_work_function_eV": 5.13}, "fit": "1 cell of Sr₂Ru₃O₁₀(10-1) on 4 of Bi₂OS₂(001), with [010] along [110], in 62.4 Å² and 140 atoms; the film is strained by +1.1% and −1.8% in the plane and +0.0% along its normal", "values": {"electron_barrier_eV": 0.06, "hole_barrier_eV": 0.61, "work_of_separation_J_per_m2": 0.81, "shortest_distance_across_A": 1.61, "interface_dipole_eV": 0.31}, "standard_errors": {}, "definitions": {"electron_barrier_eV": "The substrate's conduction edge less the Fermi level.", "hole_barrier_eV": "The Fermi level less the substrate's valence edge.", "work_of_separation_J_per_m2": "The energy to part the interface into two relaxed slabs, with the film still strained.", "shortest_distance_across_A": "The shortest distance between an atom of the substrate and one of the film.", "interface_dipole_eV": "How far joining raises the film's levels against the substrate's, from where a common vacuum level puts them."}, "search": ["the learned potential PET-MAD, with D3's dispersion, relaxed 32 placings of 2 pairs of endings, and has a work of separation of 0.81 J/m² for this one", "Bi₂OS₂ ends, before relaxing and in one cell of its face, in S, Bi at 0.4 Å, S at 2.9 Å", "Sr₂Ru₃O₁₀ ends, before relaxing and in one cell of its face, in O₂, O₃ at 0.7 Å, Sr₂Ru₃ at 1.3 Å, O₃ at 1.8 Å"], "other_endings": ["in the same DFT with Sr₂Ru₃O₁₀ ending in O, O at 0.5 Å, O₃ at 1.3 Å, Sr₂Ru₃ at 1.8 Å (the cut goes through a plane of O₂, and leaves it partly filled, with O), which ranks 0.20 J/m² behind: electron barrier 0.44 eV, hole barrier 0.22 eV, dipole +0.43 eV and work of separation 0.57 J/m², with a bare work function of 5.64 eV for Sr₂Ru₃O₁₀ and O–S nearest across (its joined cell's furthest atom, of O, moved 0.95 Å; less sure, for a rearranged bare slab)"], "bonding": "shortest distance across 1.61 Å (O–S, the film's atom first); contacts within 1.17 times their covalent radii and 0.7 Å of both atoms' shortest: O–S 1.6 per nm² at 1.61 Å, O–Bi 1.6 per nm² at 2.27 Å, Ru–S 1.6 per nm² at 2.56 Å, Sr–S 1.6 per nm² at 3.14 Å, Ru–Bi 1.6 per nm² at 3.28 Å", "structure": {"cell_A": [[3.951, 3.951, 0.0], [-7.902, 7.902, 0.0], [0.0, 0.0, 51.2]], "symbols": "S Bi S Bi O O Bi S Bi S S Bi S Bi O O Bi S Bi S S Bi S Bi O O Bi S Bi S S Bi S Bi O O Bi S Bi S S Bi S Bi O O Bi S Bi S S Bi S Bi O O Bi S Bi S S Bi S Bi O O Bi S Bi S S Bi S Bi O O Bi S Bi S O O O O O Sr Ru Ru Ru Sr O O O O O O O O O O Sr Ru Ru Ru Sr O O O O O O O O O O Sr Ru Ru Ru Sr O O O O O O O O O O Sr Ru Ru Ru Sr O O O O O", "substrate_atoms": 80, "positions_from_the_learned_potential_A": [[-3.95, 5.93, 6.52], [-1.98, 3.95, 6.86], [-1.97, 3.95, 9.35], [-3.95, 5.93, 10.68], [-3.95, 3.95, 11.93], [-1.98, 5.93, 11.93], [-1.98, 3.95, 13.19], [-3.95, 5.93, 14.54], [-3.95, 5.93, 17.04], [-1.98, 3.95, 17.41], [-3.95, 5.93, 20.38], [-1.98, 3.95, 20.74], [-1.98, 3.95, 23.25], [-3.95, 5.93, 24.6], [-3.95, 3.95, 25.85], [-1.98, 5.93, 25.85], [-1.98, 3.95, 27.11], [-3.88, 5.97, 28.43], [-3.57, 6.14, 30.93], [-1.93, 3.69, 31.56], [-3.95, 9.88, 6.52], [-1.98, 7.9, 6.86], [-1.97, 7.9, 9.35], [-3.95, 9.88, 10.68], [-3.95, 7.9, 11.93], [-1.98, 9.88, 11.93], [-1.98, 7.9, 13.19], [-3.95, 9.88, 14.54], [-3.95, 9.88, 17.04], [-1.98, 7.9, 17.41], [-3.95, 9.88, 20.38], [-1.98, 7.9, 20.74], [-1.98, 7.9, 23.25], [-3.95, 9.88, 24.6], [-3.95, 7.9, 25.85], [-1.98, 9.88, 25.85], [-1.98, 7.9, 27.11], [-3.94, 9.76, 28.37], [-3.6, 10.15, 30.95], [-1.53, 8.36, 31.31], [0.0, 1.98, 6.52], [-5.93, 7.9, 6.86], [-5.93, 7.9, 9.35], [0.0, 1.98, 10.68], [0.0, 0.0, 11.93], [1.98, 1.98, 11.93], [-5.93, 7.9, 13.19], [0.0, 1.98, 14.54], [0.0, 1.98, 17.04], [-5.93, 7.9, 17.41], [0.0, 1.98, 20.38], [-5.93, 7.9, 20.74], [-5.93, 7.9, 23.25], [0.0, 1.98, 24.6], [0.0, 0.0, 25.85], [1.98, 1.98, 25.85], [-5.93, 7.9, 27.11], [-0.05, 1.98, 28.51], [0.15, 2.1, 31.05], [-5.37, 8.18, 31.02], [0.0, 5.93, 6.52], [1.97, 3.95, 6.86], [1.98, 3.95, 9.35], [0.0, 5.93, 10.68], [0.0, 3.95, 11.93], [1.98, 5.93, 11.93], [1.98, 3.95, 13.19], [0.0, 5.93, 14.54], [0.0, 5.93, 17.04], [1.98, 3.95, 17.41], [0.0, 5.93, 20.38], [1.98, 3.95, 20.74], [1.98, 3.95, 23.25], [0.0, 5.93, 24.6], [0.0, 3.95, 25.85], [1.98, 5.93, 25.85], [1.98, 3.95, 27.11], [-0.03, 5.98, 28.5], [0.16, 5.86, 30.97], [1.95, 3.95, 30.65], [2.63, 2.97, 44.68], [0.72, 1.03, 44.68], [2.29, 5.38, 43.64], [-3.47, 7.15, 44.11], [-1.36, 8.99, 44.05], [0.21, 3.45, 43.47], [3.52, 4.11, 43.65], [-1.64, 7.18, 43.5], [-3.51, 5.31, 43.5], [-5.14, 8.82, 43.21], [0.25, 7.36, 43.45], [-1.58, 5.25, 43.61], [-3.19, 10.82, 42.94], [0.38, 1.31, 42.12], [2.36, 3.31, 42.13], [-3.85, 5.52, 41.68], [-1.88, 7.58, 41.69], [-4.38, 8.01, 41.02], [1.8, 5.83, 40.98], [0.0, 3.68, 40.93], [-2.58, 10.22, 40.49], [-3.15, 6.82, 40.38], [-0.28, 1.84, 40.42], [1.85, 3.97, 40.42], [0.13, 7.47, 40.14], [1.52, 2.16, 39.85], [3.68, 3.96, 39.76], [-1.87, 5.6, 39.88], [-2.44, 8.07, 39.12], [-4.37, 6.07, 39.12], [1.24, 4.43, 38.6], [-0.78, 2.47, 38.61], [0.72, 6.89, 37.75], [-4.89, 8.5, 37.85], [-2.74, 10.29, 37.8], [-1.27, 4.94, 37.49], [2.0, 5.65, 37.31], [-3.03, 8.44, 37.33], [-4.86, 6.64, 37.3], [1.34, 2.31, 37.27], [-1.19, 8.75, 36.8], [-2.98, 6.58, 36.75], [3.3, 4.42, 36.87], [-1.15, 2.92, 35.97], [0.85, 4.81, 36.02], [-5.45, 7.15, 35.49], [-3.48, 9.02, 35.5], [-6.02, 9.51, 34.7], [0.43, 7.2, 34.45], [-1.34, 5.13, 34.34], [-3.86, 11.6, 34.7], [-4.67, 8.45, 34.2], [-1.59, 3.21, 34.11], [0.57, 5.31, 34.2], [-1.28, 8.92, 34.33], [0.26, 3.53, 33.57], [2.44, 5.25, 33.66], [-3.92, 7.01, 33.43], [-3.7, 9.72, 33.15], [-6.05, 8.12, 32.5]], "relaxed_positions_A": [[-3.95, 5.93, 6.52], [-1.98, 3.95, 6.86], [-1.97, 3.95, 9.35], [-3.95, 5.93, 10.68], [-3.95, 3.95, 11.93], [-1.98, 5.93, 11.93], [-1.98, 3.95, 13.19], [-3.95, 5.93, 14.54], [-3.95, 5.93, 17.04], [-1.98, 3.95, 17.41], [-3.95, 5.93, 20.38], [-1.98, 3.95, 20.74], [-1.98, 3.95, 23.25], [-3.95, 5.93, 24.6], [-3.95, 3.95, 25.85], [-1.98, 5.93, 25.85], [-1.98, 3.95, 27.11], [-3.88, 5.97, 28.51], [-3.66, 6.08, 31.01], [-1.86, 3.78, 31.64], [-3.95, 9.88, 6.52], [-1.98, 7.9, 6.86], [-1.97, 7.9, 9.35], [-3.95, 9.88, 10.68], [-3.95, 7.9, 11.93], [-1.98, 9.88, 11.93], [-1.98, 7.9, 13.19], [-3.95, 9.88, 14.54], [-3.95, 9.88, 17.04], [-1.98, 7.9, 17.41], [-3.95, 9.88, 20.38], [-1.98, 7.9, 20.74], [-1.98, 7.9, 23.25], [-3.95, 9.88, 24.6], [-3.95, 7.9, 25.85], [-1.98, 9.88, 25.85], [-1.98, 7.9, 27.11], [-3.95, 9.78, 28.35], [-3.72, 10.06, 30.92], [-1.6, 8.06, 31.34], [0.0, 1.98, 6.52], [-5.93, 7.9, 6.86], [-5.93, 7.9, 9.35], [0.0, 1.98, 10.68], [0.0, 0.0, 11.93], [1.98, 1.98, 11.93], [-5.93, 7.9, 13.19], [0.0, 1.98, 14.54], [0.0, 1.98, 17.04], [-5.93, 7.9, 17.41], [0.0, 1.98, 20.38], [-5.93, 7.9, 20.74], [-5.93, 7.9, 23.25], [0.0, 1.98, 24.6], [0.0, 0.0, 25.85], [1.98, 1.98, 25.85], [-5.93, 7.9, 27.11], [-0.03, 2.05, 28.5], [0.14, 2.08, 31.01], [-5.54, 8.09, 31.1], [0.0, 5.93, 6.52], [1.97, 3.95, 6.86], [1.98, 3.95, 9.35], [0.0, 5.93, 10.68], [0.0, 3.95, 11.93], [1.98, 5.93, 11.93], [1.98, 3.95, 13.19], [0.0, 5.93, 14.54], [0.0, 5.93, 17.04], [1.98, 3.95, 17.41], [0.0, 5.93, 20.38], [1.98, 3.95, 20.74], [1.98, 3.95, 23.25], [0.0, 5.93, 24.6], [0.0, 3.95, 25.85], [1.98, 5.93, 25.85], [1.98, 3.95, 27.11], [0.02, 5.96, 28.57], [0.15, 5.94, 31.04], [2.12, 3.91, 30.92], [2.6, 2.98, 44.71], [0.69, 1.04, 44.71], [2.26, 5.39, 43.66], [-3.5, 7.16, 44.13], [-1.39, 9.0, 44.07], [0.18, 3.46, 43.49], [3.49, 4.12, 43.67], [-1.67, 7.19, 43.53], [-3.54, 5.32, 43.52], [-5.17, 8.84, 43.23], [0.22, 7.37, 43.47], [-1.61, 5.26, 43.63], [-3.22, 10.83, 42.96], [0.35, 1.33, 42.14], [2.33, 3.33, 42.15], [-3.88, 5.54, 41.7], [-1.91, 7.59, 41.71], [-4.41, 8.02, 41.04], [1.77, 5.84, 41.01], [-0.03, 3.7, 40.96], [-2.61, 10.24, 40.52], [-3.18, 6.83, 40.4], [-0.32, 1.85, 40.44], [1.82, 3.98, 40.44], [0.09, 7.49, 40.16], [1.49, 2.17, 39.87], [3.65, 3.97, 39.78], [-1.9, 5.62, 39.91], [-2.47, 8.09, 39.15], [-4.4, 6.08, 39.14], [1.21, 4.44, 38.63], [-0.81, 2.49, 38.64], [0.67, 6.86, 37.81], [-4.97, 8.48, 37.88], [-2.8, 10.27, 37.82], [-1.25, 4.99, 37.53], [1.99, 5.7, 37.31], [-3.12, 8.4, 37.36], [-4.92, 6.62, 37.33], [1.31, 2.36, 37.29], [-1.26, 8.71, 36.85], [-3.04, 6.55, 36.79], [3.23, 4.4, 36.9], [-1.15, 2.96, 36.04], [0.82, 4.83, 36.04], [-5.51, 7.08, 35.53], [-3.5, 8.98, 35.52], [-6.02, 9.49, 34.83], [0.49, 7.3, 34.55], [-1.28, 5.21, 34.42], [-3.89, 11.55, 34.75], [-4.71, 8.42, 34.24], [-1.55, 3.3, 34.14], [0.64, 5.41, 34.24], [-1.35, 8.86, 34.37], [0.32, 3.6, 33.69], [2.54, 5.33, 33.76], [-3.98, 6.95, 33.5], [-3.76, 9.66, 33.15], [-6.14, 8.12, 32.6]], "largest_force_eV_per_A": 0.072}, "notes_on_the_results": {"warnings": ["The comparison with measurements had no search of the whole zone, and took every spin–orbit shift from r²SCAN, so it doesn't test how the edges of Bi₂OS₂ are found here."]}, "run_times": ["structure search with the learned potential PET-MAD and D3 (140 atoms): 340 s on 16 vCPUs (Intel Xeon).", "r²SCAN+rVV10 potentials and edges of a bulk crystal in our DFT code (10 atoms): 5 s on 16 vCPUs (AMD EPYC).", "HSE06 band edges of a bulk crystal in our DFT code (10 atoms): 9 s on 16 vCPUs (AMD EPYC).", "r²SCAN+rVV10 relaxation of a slab in our DFT code, 5 runs (60 to 140 atoms): 53 to 1,563 s each on 16 vCPUs (Intel Xeon).", "r²SCAN+rVV10 single point of a slab in our DFT code, 2 runs (140 atoms): 171 to 448 s each on 60 vCPUs (AMD EPYC).", "r²SCAN+rVV10 single point of a slab in our DFT code, 3 runs (60 to 80 atoms): 79 to 189 s each on 16 vCPUs (Intel Xeon).", "HSE06 band edges of Bi₂OS₂, at listed points and over the zone, in our DFT code (10 atoms): 23 s on 16 vCPUs (Intel Xeon).", "HSE06 band edges of Bi₂OS₂ over the zone, without and with spin–orbit coupling, each started from r²SCAN, in our DFT code (10 atoms): 63 s on 16 vCPUs (Intel Xeon)."]}